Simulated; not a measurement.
{"reaction": "HfH2F2 + BH3 → HfH3F + BH2F", "what": "Exchange of ligands in the gas: F on Hf changes places with H on the B of BH3.", "about": "One reaction of two uncharged molecules in the gas. The first is a precursor for atomic layer or chemical vapour deposition, a fragment of one or the product of its earlier exchanges, and the other a co-reactant, etchant, by-product or radical that it may meet. Such reactions run where doses overlap, and are only analogues of those on a surface. The reaction was listed by rule, so the same pair may react faster in another way, and its molecules may never have been made. Each is taken as a monomer, though some, such as BH3 and many of Al's, dimerise. Formulas show which atoms are joined, and no multiple bonds.", "method": {"program": "PySCF 2.15.1, in Gaussian basis sets with density fitting. Elements beyond Kr have scalar-relativistic core potentials, and lighter ones no relativity.", "search": "The learned potential OrbMol-v2 searched each molecule's shapes, conformers and spins. It sought the path from random guesses with the bonds half made, and by drawing the free molecules together, and followed each saddle down on both sides. Isomers of one complex are taken to interconvert freely.", "structures": "The lowest few forms of each molecule and the lowest path's saddles were relaxed in ωB97X-D3(BJ), in def2-TZVP with def2-SVP on C and H. So were that path's intermediates, and the reactants' complex and the deepest one where the potential binds them by over 34 kJ/mol, in one whole spin. That functional also gave the harmonic vibrations (by finite differences), the dipoles, the Mayer bond orders and the Hirshfeld charges, whose free atoms are spherical, spin-restricted Hartree–Fock ones.", "energies": "Single points on those structures in def2-TZVPD, with no counterpoise correction. ωB97M-V is the main method, and each molecule has the spin that is lowest in it. Open shells are unrestricted, and so is a singlet saddle, pair's complex or molecule with a partly filled d shell, where ωB97X-D3(BJ) finds that lower. Those states were tested for stability only in that functional, from which the others start. The d⁰ molecules of Cr, Ru and Os were tested too, unless a doubt says otherwise, but are taken as open shells only where all four functionals prefer that by 8 kJ/mol or more, since exact exchange favours it. Other singlet molecules are restricted and untested. r²SCAN has no exact exchange, and usually puts barriers too low. Spin–orbit coupling is left out, but for the levels of free O, OH and halogen atoms, which are from separate first-order PBE0 runs in our DFT code.", "CCSD(T)": "On restricted Hartree–Fock orbitals with a frozen core, in def2-TZVPP, plus MP2's change on going to def2-QZVPP. It isn't extrapolated to a complete basis. Transition metals' outer s and p shells, and the d shells of Ga to Br and In to I, are correlated in these valence bases with no counterpoise correction, which overbinds their saddles and complexes (by up to 26 kJ/mol, or 39%, in a few tests in MP2).", "thermal_terms": "Ideal gases at 1 bar, of rigid rotors with unscaled harmonic vibrations, each in one conformer. The entropy of modes under about 100 cm⁻¹ is damped by Grimme's formula. All the methods share these terms.", "rates": "Transition-state theory from the free reactants over each saddle, with Eckart's tunnelling. That is in series with their meeting, as hard spheres 5 Å across, and with the products' parting, by detailed balance with such a meeting (or for a single product, with its falling apart at kT/h). They're forward rates, in the limit of high pressure, with any complex in a steady state. An error of 10 kJ/mol changes one eightfold at 300 °C. The shared entropies' error can be tenfold too, and isn't in the spread."}, "known_errors": ["Against measurements on small molecules, ωB97M-V missed three of our five marks. Its reaction enthalpies are off by 7 kJ/mol on average (8%) in 27 cases with no transition metal, which passed, and by 20 (24%) in 14 with one, which missed. Its 16 rates of abstraction are off threefold on average, which passed. Its 12 other rates are off twentyfold, and their changes between like cases by 106%, which missed. The worst are its only two of transition metals: Ti(NMe2)4 with NH3 is ten million times too slow, for no known reason, and Fe(CO)4 with H2, which changes spin, 20,000 times too fast. Its 20 activation energies are off by 7 kJ/mol (42%), which missed. In that order CCSD(T), which lacks that Ti case, is off by 6%, 16%, elevenfold, eightfold and 21%. Four more cases have no calculated rate. Nearly all the rates are of silanes and germanes, and none is of Mo, W, Ru, Rh or Ir, nor of an exchange between centres, a silylation, an addition to an oxo or a transfer of O.", "In 47 random cases with a rate, most of them small, a separate search from other random starts gave one over ten times higher in 1 (2%), by 300,000 times, and over ten times lower in 2.", "DFT refines only the potential's lowest saddle for a stage, unless that fails. "], "molecules": {"HfH2F2": {"spin": "singlet", "reacting_bonds": ["Hf–F 1.89 Å, order 1.01"], "charges_e": ["Hf +0.87"], "dipole_D": 0.32, "symmetry_number": 2}, "BH3": {"spin": "singlet", "reacting_bonds": ["B–H 1.20 Å, order 0.98"], "charges_e": ["B +0.18"], "dipole_D": 0.0, "symmetry_number": 6}, "HfH3F": {"spin": "singlet", "reacting_bonds": ["Hf–H 1.85 Å, order 0.96"], "charges_e": ["Hf +0.81"], "dipole_D": 0.53, "symmetry_number": 3}, "BH2F": {"spin": "singlet", "reacting_bonds": ["B–F 1.32 Å, order 1.21"], "charges_e": ["B +0.26"], "dipole_D": 0.79, "symmetry_number": 2}}, "reaction_enthalpy_at_298_K_kJ_mol": {"ωB97M-V": 91.9, "PW6B95-D3(BJ)": 89.6, "PBE0-D3(BJ)": 90.8, "r²SCAN-D4": 97.7, "CCSD(T)": 97.9, "range": "8.3 kJ/mol, 9% of their mean size", "signs": "agree"}, "of_which_zero_point_kJ_mol": -0.4, "reaction_entropy_at_298_K_J_mol_K": 8.1, "ωB97M-V_reaction_free_energy_at_1_bar_kJ_mol": {"100 °C": 88.9, "200 °C": 88.2, "300 °C": 87.6, "400 °C": 87.0}, "paths": [{"whole_spin": "singlet", "tries": 64, "path": "The lowest found. A lower one may exist.", "stages": [{"no_barrier": "On the potential the free reactants can fall together into the products' complex with no barrier. ωB97X-D3(BJ) single points at 22 places on that approach, from +1 to -82 kJ/mol over those molecules in their lowest spins, show none over 4 kJ/mol, though one between two of them wouldn't show, and that functional and basis tend to bind more than ωB97M-V does."}], "lowest_complexes_found": [{"what": "the reactants' complex", "enthalpy_over_the_free_reactants_at_298_K_kJ_mol": {"ωB97M-V": -212.4, "PW6B95-D3(BJ)": -227.5, "PBE0-D3(BJ)": -233.2, "r²SCAN-D4": -233.4, "range": "21.0 kJ/mol, 9% of their mean size", "signs": "agree"}, "entropy_at_298_K_J_mol_K": -142.2, "parting": ["Hf–F 1.90 Å, order 1.03", "B–H 1.26 Å, order 0.68"], "forming": ["Hf–H 2.12 Å, order 0.29", "B–F 3.56 Å, order 0.00"], "other_bonds_between_the_two": ["Hf–B 2.30 Å, order 0.53", "Hf–H 2.13 Å, order 0.27", "H–B 1.25 Å, order 0.69"], "charge_on_the_first_reactants_atoms_e": 0.14}]}], "rates": {"no_saddle": "The methods enter only by the reaction's free energy, so their agreement says nothing of the rate's error.", "°C": [100, 200, 300, 400], "log10_rate_constant_cm3_per_molecule_and_s": {"ωB97M-V": [-21.8, -19.1, -17.3, -16.0], "PW6B95-D3(BJ)": [-21.5, -18.8, -17.1, -15.8], "PBE0-D3(BJ)": [-21.7, -18.9, -17.2, -15.9], "r²SCAN-D4": [-22.6, -19.7, -17.8, -16.4], "CCSD(T)": [-22.7, -19.7, -17.8, -16.5], "range": [1.2, 0.9, 0.7, 0.7]}, "ωB97M-V_log10_chance_per_collision": [-12.6, -9.9, -8.1, -6.9], "ωB97M-V_limited_at_300_°C_by": "the products' parting, so this is only a ceiling, and the need to line up can make the real rate far lower"}, "doubts": ["Some of these results are doubtful; see the notes after them."], "notes_on_the_results": {"doubts": ["At 100 °C and 1 bar a complex's free energy in ωB97M-V is 159 kJ/mol under both the free reactants' and the products'. So once collisions have cooled it the pair can be held there, and the products may come far more slowly than this rate, which counts only free reactants."]}, "run_times": ["search over shapes, conformers and spins, with the learned potential OrbMol-v2, 4 runs (4 to 5 atoms): 12 to 17 s each on 4 vCPUs (AMD EPYC, Intel Xeon).", "ωB97X-D3(BJ) relaxations and vibrations, and single points in four functionals, in PySCF, 4 runs (4 to 5 atoms): 14 to 121 s each on 4 vCPUs (AMD EPYC, Intel Xeon).", "search for a reaction's path, with the learned potential OrbMol-v2 (9 atoms): 164 s on 16 vCPUs (AMD EPYC).", "ωB97X-D3(BJ) single points along a path, in PySCF (9 atoms): 152 s on 8 vCPUs (AMD EPYC).", "ωB97X-D3(BJ) relaxation of a complex, its vibrations, and single points in four functionals, in PySCF (9 atoms): 288 s on 8 vCPUs (Intel Xeon).", "CCSD(T) in a triple-zeta basis, and MP2 in that and a quadruple-zeta one, in PySCF, 4 runs (4 to 5 atoms): 5 to 110 s each on 4 vCPUs (AMD EPYC, Intel Xeon)."]}